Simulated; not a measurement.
{"formula": "Mg6HfO8", "space_group": "Fm-3m", "property": "lattice thermal conductivity", "of": {"temperature_K": 300}, "method": {"name": "the phonons' Boltzmann equation with three-phonon, four-phonon and isotope scattering, and wave-like tunnelling between branches, on forces from r²SCAN", "program": "The DFT code, phono3py 4.13 and FourPhonon 1.3, with our own scripts for the force constants", "known_error": "In our test of r²SCAN near 300 K on 44 crystals that are bonded in three dimensions, it lay typically 13% above single crystals' measured values and 50% above polycrystals', and one in ten was off by a factor of 2."}, "notes": ["The crystal is taken as perfectly ordered, and any mixing of its elements on one kind of site, as in a solid solution, would usually lower the conductivity, and greatly if their masses differ widely.", "The conductivity is a mean over directions, for the perfect lattice as it is at 0 K, whether or not that survives to this temperature.", "The force constants were fitted to the forces in 42 randomly displaced supercells, with Born charges found by perturbation theory with r²SCAN.", "The strongest bonds set the cubic forces' share, which says little of a loosely held atom.", "The carriers' medians are weighted by the heat that each mode carries, and that of the free path needn't be the product of the other two. These medians follow whichever modes still carry the heat, so more scattering can raise them.", "Branches are counted from the lowest at each wavevector.", "The phonons' mesh has 729 wavevectors, and a listed mode's share of the heat is that of all its equivalent wavevectors together. The modes nearest Γ also stand for the longer waves that the mesh misses, so their shares, and those of the lowest frequencies, depend on the mesh.", "Tunnelling between branches is in the conductivity, and is left out of the shares of the heat and of the medians.", "An element's sites are numbered in the order in which the structure lists them.", "Wavevectors q are in the reciprocal axes of the conventional cell.", "The values leave out spin–orbit coupling.", "The remaining notes are on the crystal's structure and ground state.", "The gap in r²SCAN is typically 20 to 30% too narrow, by our tests."], "values": {"conductivity_W_per_m_K": 8.6, "isotopically_pure_conductivity_W_per_m_K": 8.7, "conductivity_in_100_nm_grains_W_per_m_K": 5.5, "frequency_below_which_heat_is_carried_in_100_nm_grains_cm-1": {"50%": 107, "90%": 288}, "percent_of_heat_by_the_lowest_three_branches_in_100_nm_grains": 73, "lattice_thermal_diffusivity_mm2_per_s": 2.9, "isochoric_heat_capacity_MJ_per_m3_K": 3.02, "heat_carriers": {"median_free_path_nm": 52, "median_speed_km_per_s": 4.1, "median_lifetime_ps": 9.3, "percent_of_heat_capacity_that_carries_half_the_heat": 0.62}, "frequency_below_which_heat_is_carried_cm-1": {"50%": 88, "90%": 239}, "percent_of_heat_by_frequency_cm-1": {"0 to 50": 16, "50 to 100": 43, "100 to 150": 25, "150 to 200": 3, "200 to 250": 5, "250 to 300": 3, "300 to 350": 2, "over 350": 4}, "percent_of_heat_by_branch": {"1": 19, "2": 34, "3": 31, "4": 0, "5": 0, "6": 1, "7 to 45": 15}, "modes_that_carry_the_most_heat": [{"branch": 3, "at": "q = (1/9, 1/9, 1/9)", "equivalent_wavevectors": 8, "frequency_cm-1": 59, "speed_km_per_s": 7.5, "lifetime_ps": 35, "percent_of_heat": 13.0}, {"branch": 2, "at": "q = (2/9, 2/9, 0)", "equivalent_wavevectors": 12, "frequency_cm-1": 61, "speed_km_per_s": 4.7, "lifetime_ps": 34, "percent_of_heat": 5.7}, {"branch": 2, "at": "q = (2/9, 0, 0)", "equivalent_wavevectors": 6, "frequency_cm-1": 43, "speed_km_per_s": 4.8, "lifetime_ps": 53, "percent_of_heat": 5.4}, {"branch": 1, "at": "q = (2/9, 0, 0)", "equivalent_wavevectors": 6, "frequency_cm-1": 43, "speed_km_per_s": 4.8, "lifetime_ps": 53, "percent_of_heat": 5.4}, {"branch": 3, "at": "q = (1/3, 1/9, 1/9)", "equivalent_wavevectors": 24, "frequency_cm-1": 100, "speed_km_per_s": 5.8, "lifetime_ps": 9.2, "percent_of_heat": 4.3}, {"branch": 2, "at": "q = (1/3, 1/9, 1/9)", "equivalent_wavevectors": 24, "frequency_cm-1": 66, "speed_km_per_s": 4.0, "lifetime_ps": 14, "percent_of_heat": 3.2}, {"branch": 3, "at": "q = (2/9, 2/9, 0)", "equivalent_wavevectors": 12, "frequency_cm-1": 89, "speed_km_per_s": 6.2, "lifetime_ps": 11, "percent_of_heat": 3.1}, {"branch": 2, "at": "q = (4/9, 2/9, 0)", "equivalent_wavevectors": 24, "frequency_cm-1": 90, "speed_km_per_s": 3.8, "lifetime_ps": 16, "percent_of_heat": 2.8}], "heat_capacity_weighted_anharmonic_linewidth_percent_of_frequency": 2.3, "cubic_forces_at_classical_thermal_displacements_percent_of_harmonic": 14, "four_phonon_percent_of_heat_carrying_phonons_scattering": 5, "tunnelling_percent_of_conductivity": 7}, "structure": {"cell": {"a": 8.563}, "sites": [["Mg", "24d", 0, 0.25, 0.25], ["Hf", "4a", 0, 0, 0], ["O", "8c", 0.25, 0.25, 0.25], ["O", "24e", 0.2393, 0, 0]], "relaxed_in": "r²SCAN", "starting_structure": "a guess, made by putting other elements into a structure that a learned potential had relaxed, and scaling its cell"}, "ground_state": {"method": "r²SCAN", "program": "dft", "energy_above_hull_meV_per_atom": 120, "magnetic_order": "none"}, "notes_on_the_results": {"notes": ["The conductivity would be 5% higher without four-phonon scattering, and unchanged in the relaxation-time approximation.", "Our own correction for the longest sound waves, which phono3py's mesh samples poorly, gives 14% of the conductivity.", "The grains' walls are taken to scatter every phonon. The conductivity in grains includes 0.59 W/(m K) of tunnelling, which was calculated again with the walls' scattering added to the modes' widths.", "Tunnelling isn't calculated again for the mean values without four-phonon scattering and with one isotope of each element, but is held at 0.60 W/(m K).", "By the fitted force constants, the lowest optical mode at Γ is 155 cm⁻¹, with 48% of its kinetic energy on Hf, 39% on Mg and 13% on O; and the lowest mode of the waves that double the cell, at L, is 96 cm⁻¹, moving the atoms mostly across the wavevector, with 68% of its kinetic energy on Hf, 17% on Mg and 15% on O (13% on O2). A mode can be low because its atoms are heavy, so these shares needn't show which atom is held most loosely.", "A separate calculation of its harmonic spectrum, by frozen waves, found no imaginary mode at its own wavevectors."]}, "run_times": {"this_property": ["Drawing of randomly displaced supercells: 1 s on 4 vCPUs (AMD EPYC).", "r²SCAN single point, 28 runs: from 13 s (45 atoms, 4 k-points) to 27 s (45 atoms, 12 k-points) on 4 vCPUs (AMD EPYC), summing to 9.7 min.", "r²SCAN single point, 18 runs: from 8 s (60 atoms, 2×2×2 k-mesh) to 16 s (75 atoms, 12 k-points) on 16 vCPUs (AMD EPYC), summing to 3.3 min.", "r²SCAN DFPT permittivity and Born charges with their ground state (15 atoms, 4×4×4 k-mesh, further k-points of its own for the field's response): 17 s on 4 vCPUs (AMD EPYC).", "phono3py and FourPhonon, phonon Boltzmann transport with three-phonon scattering and randomly sampled four-phonon processes, after a fit of force constants to given forces (15 atoms, 729 three-phonon q-points): 2.0 min on 16 vCPUs (AMD EPYC).", "Together these used 2.1 vCPU-hours."]}}